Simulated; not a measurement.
{"formula": "Ba3In2", "space_group": "P4_32_12", "property": "Bader charges", "method": {"name": "r²SCAN, with Bader's analysis of the density", "program": "our DFT code", "known_error": "In our tests on over 100 crystals, our DFT code's and VASP's mean charges of an element differed by 0.01 e in the median, and by about 0.3 e at most, in perchlorates, where our DFT code's match a calculation with all the electrons."}, "notes": ["A Bader charge is not an oxidation state: in a salt it's usually smaller, and in an alloy it also counts how the atoms share the space.", "Our own script averages the atoms' charges, and gives any maximum of the density on a bond between two like atoms of a non-metal or metalloid to those atoms.", "Electrons between the atoms, as in an electride, count as an atom's unless the density has a maximum there."], "caution": "The crystal's structure or ground state is in some doubt; see the notes after the results.", "structure": {"cell": {"a": 6.732, "c": 18.637}, "sites": [["Ba", "4a", 0.1666, 0.1666, 0], ["Ba", "8b", 0.0723, 0.3446, 0.3902], ["In", "8b", 0.0821, 0.1718, 0.7933]], "relaxed_in": "r²SCAN", "starting_structure": "a guess, made by putting other elements into another crystal's structure, and relaxing or resizing it with learned potentials"}, "values": {"mean_charges_e": {"Ba": 1.03, "In": -1.54}, "mean_basin_volumes_Å3": {"Ba": 35.2, "In": 52.7}}, "ground_state": {"method": "r²SCAN", "program": "our DFT code", "energy_above_hull_meV_per_atom": 3, "magnetic_order": "ferromagnetic", "kind_of_order_is_decided_in_this_method": false}, "notes_on_the_results": {"notes": ["The remaining notes are on the crystal's structure and ground state.", "Learned potentials relaxed some other structures of this formula and put them higher, and DFT didn't calculate them, so one may still be lower.", "The magnetic order is undecided, since the lowest states are too close to rank with confidence. DFT often gives a metal weak moments that the real one lacks, so this one's may not be real."]}, "run_times": {"this_property": ["Our DFT code, r²SCAN single point with Bader charges (20 atoms, 128 k-points, spin-polarised): 3.2 min on 16 vCPUs (Intel Xeon)."]}}